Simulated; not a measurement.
{"series": "Rh clusters on bare Ge(100), with buckled dimers (p(2×2))", "what_changes": "the number of atoms", "about": "These values are gathered from the members' own records, and the series may have further members that aren't given here. A pair of members is compared in the methods that have both. The methods disagree on it if two put it in opposite orders, each by more than any stated margin, and it's otherwise too close to tell if one is within that margin. Signs are counted likewise. A percentage is null where the mean size is within the margin. Agreement between methods doesn't show that they're right.", "quantities": [{"quantity": "energy per atom over the bulk metal, in eV", "methods_and_checks": ["Slab DFT in our DFT code, on the lowest flat and heaped clusters that a search with learned potentials and DFT found. Each semilocal method relaxed those, and any hybrid's or VASP's values are single points. A positive binding is a gain. One that breaks or much stretches a bond of the slab counts as reacted, and is used only where no other was found, or where most clusters react. A cluster is heaped if an atom sits on top of others, or stands over 1.2 Å above one and clearly further from the slab, so an upright one counts. Any other is called flat, and can be tilted, puckered or even three-dimensional. Either may be a saddle. This method missed our own marks against measurements. In r²SCAN+rVV10, dimers' binding on metals had a median error of 47% (0.09 eV; always guessing the measured median gives 34%), too strong in 6 of 14, with the right sign in 10 of 11 changes over 0.1 eV. Lone atoms' binding, nearly all on metals, had a median error of 26% (0.53 eV; always guessing the measured median gives 15%), too strong in 21 of 26, with the right sign in 48 of 62 changes over 0.1 eV. Whether the flat cluster of six is the lower gave the observed wetting in 50 of 59 pairs, and wrongly said 'wets' in 9 and 'does not wet' in 0, while guessing that metals alone are wetted gets 50. No nitride, silica or passivated face was among these. The search can miss a form's lowest cluster, and the slab, its mesh or a sheet's cell can be too small. A search of twice the effort from another seed, on 25 random pairs whose surface mostly stays intact, ended over 0.1 eV lower for 8 of 129 structures and as much higher for 1 (by at most 1.2 eV, or 11% of that one's binding against free atoms). It found 6 forms that the first hadn't, and missed 3. With a denser mesh (and a metal one layer thicker) or a wider sheet, the binding per atom of 12 clusters of four against free atoms moved by at most 0.09 eV (2%). Heaped less flat moved by at most 0.11 eV (10% of its mean size), but for one case whose new search missed the lowest heap, by 2.0 eV."], "members": [{"member": "2 atoms", "note": "The cluster that the energies use lies wholly beneath the slab's top layer, so they say nothing of how the metal binds to this surface or wets it. The surface reacts, and a lower structure may well have been missed.", "r²SCAN+rVV10": 0.07, "PBEsol": -0.14, "rev-vdW-DF2": -0.03}, {"member": "3 atoms", "note": "The cluster that the energies use lies wholly beneath the slab's top layer, so they say nothing of how the metal binds to this surface or wets it. The surface reacts, and a lower structure may well have been missed.", "r²SCAN+rVV10": 0.03, "PBEsol": -0.16, "rev-vdW-DF2": -0.25}], "agreement": {"margin": 0.04, "all methods": {"on_each_member's_sign": {"agree": 0, "disagree": 1, "too_close_to_tell": 1}, "on_each_pair's_order": {"agree": 0, "disagree": 0, "too_close_to_tell": 1}}, "PBEsol against r²SCAN+rVV10": {"on_each_member's_sign": {"agree": 0, "disagree": 1, "too_close_to_tell": 1}, "on_each_pair's_order": {"agree": 0, "disagree": 0, "too_close_to_tell": 1}, "mean_difference": -0.2, "mean_absolute_difference_as_percent_of_the_mean_size": 400.0, "mean_absolute_difference_in_changes_between_members_as_percent_of_their_mean_size": 50.0}, "rev-vdW-DF2 against r²SCAN+rVV10": {"on_each_member's_sign": {"agree": 0, "disagree": 0, "too_close_to_tell": 2}, "on_each_pair's_order": {"agree": 0, "disagree": 0, "too_close_to_tell": 1}, "mean_difference": -0.19, "mean_absolute_difference_as_percent_of_the_mean_size": 380.0, "mean_absolute_difference_in_changes_between_members_as_percent_of_their_mean_size": 450.0}}}]}